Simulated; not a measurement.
{"material": "P4₂/nmc Zn₃P₂(001) on Pbca PdS₂(001)", "family": "junctions of semiconductors and insulators", "design": {"substrate": "PdS2", "film": "Zn3P2", "fit": 1}, "method": "One abrupt interface between two stoichiometric slabs in vacuum, at 0 K, with the film strained to the substrate. Indices are on the axes of each space group's standard setting. Each crystal was relaxed beforehand in r²SCAN+rVV10 in VASP. The learned potential PET-MAD ranked its faces and endings, and with D3 chose the arrangement, and but for magnetic metals and some other magnets set the film's thinning and inner displacements and each slab's far face, which DFT holds as they are. r²SCAN+rVV10 in our DFT code (PAW, 480 eV, dipole correction) relaxed up to 6 Å on each side of the interface, and the same atoms of each slab alone, for up to three pairs of endings. The values are those of the pair with the highest work of separation less the cost of its two cuts, which is the potential's less what the bare slabs gain in DFT. Band edges are those of the unstrained bulk crystals in HSE06, plus any spin–orbit shift from r²SCAN in VASP, lined up by the atoms' potentials in each slab's middle, and followed to the interface along any field there.", "check_against_measurements": {"summary": "The valence offsets were compared with published measurements on 103 pairs, whatever face was measured, and the conduction offsets on 40, many of them derived from measured gaps. They were 0.91 and 0.93 eV off (root mean square). Half of the valence offsets were within 0.38 eV, but 19 missed by over 1 eV, and the worst by 3.9 eV. Sorted afterwards, those with a face that is said to be made neutral by a partly filled plane, or with a warning of a field, did no better than predicting no change, and those with a gap of over 6 eV were about 1.2 eV off. The work and the dipole are unchecked. About a fifth of the library was added after this comparison: most of its magnets, ordered alloys and semimetals, every crystal of over 24 atoms, and those with Pr, Nd or a noble gas.", "properties": {"valence offset": {"bar": "missed, with a mean error in a change of 0.92 eV, against a bar of 0.35 and 1.76 for predicting no change", "least_change_taken_as_resolved": "0.95 eV"}, "conduction offset": {"bar": "missed, with a mean error in a change of 0.70 eV, against a bar of 0.35 and 1.42 for predicting no change", "least_change_taken_as_resolved": "0.95 eV"}}}, "warnings": ["Only those faces of Zn₃P₂ that have small cells were tried, so it may have one of lower energy.", "Nothing tests how far the two crystals would react in time, or whether this interface could be grown. Other faces, endings or oxygen contents can give very different values."], "caution": "Some of these results are doubtful; see the notes after them.", "substrate": {"formula": "PdS2", "space_group": "Pbca", "lattice_lengths_A": [5.48, 5.559, 7.543], "face": "(001)", "cells_in_the_ending": 1, "outer_planes_before_relaxing": "S₂, Pd₂ at 0.6 Å, S₂ at 1.2 Å", "on_the_relaxed_bare_face": "each element's outermost atom lies at a depth of 0.0 Å for S and 0.7 Å for Pd", "hse06_gap_eV": 0.91, "r2scan_rvv10_gap_without_spin_orbit_coupling_eV": 0.12, "spin_orbit_coupling_included": true, "bare_ionisation_energy_eV": 5.36, "bare_electron_affinity_eV": 4.45}, "film": {"formula": "Zn3P2", "space_group": "P4_2/nmc", "lattice_lengths_A": [7.996, 7.996, 11.306], "face": "(001)", "cells_in_the_ending": 1, "outer_planes_before_relaxing": "P₂, Zn₂ at 1.2 Å, Zn₄ at 1.6 Å, P₄ at 2.9 Å (the cut goes through a plane of P₄, and leaves it partly filled, with P₂)", "on_the_relaxed_bare_face": "each element's outermost atom lies at a depth of 0.0 Å for P and 0.5 Å for Zn", "note": "The lattice lengths are the unstrained crystal's, and the bare levels the strained film's.", "hse06_gap_eV": 1.17, "r2scan_rvv10_gap_without_spin_orbit_coupling_eV": 0.67, "spin_orbit_coupling_included": true, "bare_ionisation_energy_eV": 5.22, "bare_electron_affinity_eV": 4.05}, "fit": "1 cell of Zn₃P₂(001) on 2 of PdS₂(001), with [010] along [110], in 60.9 Å² and 152 atoms; the film is strained by −1.7% and −3.1% in the plane and +2.4% along its normal", "values": {"valence_offset_eV": 0.43, "conduction_offset_eV": 0.69, "work_of_separation_J_per_m2": 0.55, "shortest_distance_across_A": 2.37, "interface_dipole_eV": 0.29, "alignment": "staggered (type II), with the lower conduction edge in PdS₂ and the higher valence edge in Zn₃P₂"}, "standard_errors": {"valence_offset_eV": 0.2, "conduction_offset_eV": 0.2, "interface_dipole_eV": 0.2}, "definitions": {"valence_offset_eV": "The film's valence edge less the substrate's.", "conduction_offset_eV": "The film's conduction edge less the substrate's.", "work_of_separation_J_per_m2": "The energy to part the interface into two relaxed slabs, with the film still strained.", "shortest_distance_across_A": "The shortest distance between an atom of the substrate and one of the film.", "interface_dipole_eV": "How far joining raises the film's levels against the substrate's, from where a common vacuum level puts them.", "standard_errors": "Rough allowances for tied endings, a field in a slab, charge in r²SCAN's bands or a semimetal's gap on the k-mesh. They aren't statistical, and leave out the method's own error."}, "search": ["the learned potential PET-MAD, with D3's dispersion, relaxed 32 placings of 2 pairs of endings, and has a work of separation of 0.76 J/m² for this one", "PdS₂ ends, before relaxing and in one cell of its face, in S₂, Pd₂ at 0.6 Å, S₂ at 1.2 Å", "Zn₃P₂ ends, before relaxing and in one cell of its face, in P₂, Zn₂ at 1.2 Å, Zn₄ at 1.6 Å, P₄ at 2.9 Å (the cut goes through a plane of P₄, and leaves it partly filled, with P₂)"], "other_endings": ["in the same DFT with Zn₃P₂ ending in Zn₂, P₂ at 1.2 Å, Zn₄ at 2.7 Å (the cut goes through a plane of P₄, and leaves it partly filled, with P₂), which ranks 0.03 J/m² behind: valence offset +0.42 eV, conduction offset +0.68 eV, dipole −1.80 eV and work of separation 0.57 J/m², with a bare ionisation energy of 3.14 eV for Zn₃P₂ and Zn–S nearest across (its joined cell's furthest atom, of Zn, moved 0.42 Å; less sure, for charge in r²SCAN's own bands)"], "bonding": "shortest distance across 2.37 Å (Zn–S, the film's atom first); contacts within 1.17 times their covalent radii and 0.7 Å of both atoms' shortest: Zn–S 3.3 per nm² at 2.37–2.40 Å", "structure": {"cell_A": [[5.48, 5.559, 0.0], [-5.48, 5.559, 0.0], [0.0, 0.0, 60.48]], "symbols": "S S Pd Pd S S S S Pd Pd S S S S Pd Pd S S S S Pd Pd S S S S Pd Pd S S S S Pd Pd S S S S Pd Pd S S S S Pd Pd S S S S Pd Pd S S S S Pd Pd S S S S Pd Pd S S S S Pd Pd S S P P Zn Zn Zn Zn Zn Zn P P P P Zn Zn Zn Zn Zn Zn P P P P Zn Zn Zn Zn Zn Zn P P P P Zn Zn Zn Zn Zn Zn P P P P Zn Zn Zn Zn Zn Zn P P P P Zn Zn Zn Zn Zn Zn P P P P Zn Zn Zn Zn Zn Zn P P P P Zn Zn Zn Zn Zn Zn P P", "substrate_atoms": 72, "positions_from_the_learned_potential_A": [[-0.57, 10.48, 7.02], [-2.17, 7.71, 7.02], [-2.73, 5.54, 7.67], [-0.01, 2.76, 7.67], [0.58, 0.6, 8.25], [2.16, 3.38, 8.25], [-2.16, 6.17, 10.76], [-0.58, 8.95, 10.76], [0.0, 0.0, 11.37], [-2.74, 8.34, 11.37], [2.17, 4.95, 11.99], [0.57, 2.17, 11.99], [-0.57, 10.51, 14.52], [-2.17, 7.73, 14.52], [-2.74, 5.56, 15.14], [0.0, 2.78, 15.14], [0.57, 0.61, 15.76], [2.17, 3.39, 15.76], [-2.17, 6.17, 18.3], [-0.57, 8.95, 18.3], [0.0, 0.0, 18.91], [-2.74, 8.34, 18.91], [2.17, 4.95, 19.53], [0.57, 2.17, 19.53], [-0.57, 10.51, 22.07], [-2.17, 7.73, 22.07], [-2.74, 5.56, 22.68], [0.0, 2.78, 22.67], [0.58, 0.62, 23.29], [2.16, 3.4, 23.29], [-2.19, 6.17, 25.92], [-0.56, 8.94, 25.91], [-0.0, 11.11, 26.48], [-2.73, 8.34, 26.49], [2.16, 4.96, 26.95], [0.57, 2.16, 27.03], [-0.57, 4.93, 7.02], [3.31, 7.71, 7.02], [2.75, 5.54, 7.67], [-0.01, 8.32, 7.67], [0.58, 6.16, 8.25], [-3.32, 3.38, 8.25], [3.32, 6.17, 10.76], [-0.58, 3.39, 10.76], [0.0, 5.56, 11.37], [2.74, 8.34, 11.37], [-3.31, 4.95, 11.99], [0.57, 7.73, 11.99], [-0.57, 4.95, 14.52], [3.31, 7.73, 14.52], [2.74, 5.56, 15.14], [-0.0, 8.34, 15.14], [0.57, 6.17, 15.76], [-3.31, 3.39, 15.76], [3.31, 6.17, 18.3], [-0.57, 3.39, 18.3], [0.0, 5.56, 18.91], [2.74, 8.34, 18.91], [-3.31, 4.95, 19.53], [0.57, 7.73, 19.53], [-0.57, 4.95, 22.07], [3.31, 7.73, 22.07], [2.74, 5.56, 22.67], [-0.0, 8.34, 22.68], [0.58, 6.18, 23.3], [-3.32, 3.4, 23.3], [3.35, 6.21, 25.79], [-0.61, 3.42, 25.84], [-0.01, 5.58, 26.45], [2.72, 8.35, 26.48], [-3.32, 4.95, 27.19], [0.58, 7.72, 27.17], [-1.95, 7.11, 53.46], [0.78, 9.89, 53.32], [-3.32, 5.75, 52.27], [-0.6, 8.47, 52.26], [-0.8, 5.96, 51.67], [2.36, 2.69, 51.66], [5.15, 5.42, 51.45], [1.9, 8.79, 51.46], [3.44, 4.31, 50.36], [0.77, 7.08, 50.36], [-1.86, 4.33, 50.37], [0.81, 1.55, 50.34], [-0.73, 2.76, 49.07], [2.31, 5.88, 49.07], [-0.44, 8.67, 49.03], [-3.46, 5.52, 49.03], [2.18, 2.89, 48.68], [-0.59, 5.74, 48.68], [0.79, 4.32, 47.52], [3.53, 7.1, 47.52], [-1.95, 7.1, 47.42], [0.79, 9.88, 47.41], [4.89, 5.74, 46.25], [2.17, 8.46, 46.25], [2.0, 5.51, 45.92], [-0.42, 3.12, 45.93], [-3.16, 5.9, 45.82], [-0.74, 8.3, 45.82], [3.57, 4.37, 44.57], [0.83, 7.06, 44.58], [-1.99, 4.27, 44.58], [0.75, 1.58, 44.58], [2.35, 2.78, 43.32], [-0.77, 5.86, 43.33], [1.96, 8.64, 43.22], [5.1, 5.56, 43.22], [-0.61, 2.92, 42.9], [2.19, 5.73, 42.9], [0.79, 4.32, 41.73], [-1.95, 7.1, 41.73], [3.53, 7.1, 41.63], [0.79, 9.88, 41.63], [-3.29, 5.73, 40.46], [-0.61, 8.48, 40.47], [-0.39, 5.56, 40.14], [1.96, 3.08, 40.14], [4.71, 5.87, 40.03], [2.35, 8.34, 40.04], [3.49, 4.27, 38.79], [0.75, 7.14, 38.79], [-1.91, 4.37, 38.79], [0.83, 1.5, 38.78], [-0.75, 2.75, 37.54], [2.32, 5.9, 37.54], [-0.43, 8.68, 37.44], [-3.48, 5.51, 37.43], [2.17, 2.9, 37.11], [-0.59, 5.74, 37.12], [0.79, 4.32, 35.95], [3.53, 7.09, 35.98], [-1.94, 7.1, 35.88], [0.8, 9.87, 35.9], [4.88, 5.7, 34.72], [2.15, 8.44, 34.72], [2.0, 5.51, 34.3], [-0.45, 3.1, 34.32], [-3.17, 5.89, 34.29], [-0.76, 8.27, 34.22], [3.62, 4.35, 33.02], [0.83, 7.12, 33.01], [-2.05, 4.3, 33.05], [0.75, 1.51, 33.05], [1.87, 3.24, 32.04], [-0.31, 5.38, 32.03], [2.44, 8.21, 31.77], [4.6, 6.04, 31.77], [-0.26, 2.74, 29.18], [2.26, 5.57, 29.23], [0.79, 4.33, 30.31], [3.54, 7.16, 30.05]], "relaxed_positions_A": [[-0.57, 10.48, 7.02], [-2.17, 7.71, 7.02], [-2.73, 5.54, 7.67], [-0.01, 2.76, 7.67], [0.58, 0.6, 8.25], [2.16, 3.38, 8.25], [-2.16, 6.17, 10.76], [-0.58, 8.95, 10.76], [0.0, 0.0, 11.37], [-2.74, 8.34, 11.37], [2.17, 4.95, 11.99], [0.57, 2.17, 11.99], [-0.57, 10.51, 14.52], [-2.17, 7.73, 14.52], [-2.74, 5.56, 15.14], [0.0, 2.78, 15.14], [0.57, 0.61, 15.76], [2.17, 3.39, 15.76], [-2.17, 6.17, 18.3], [-0.57, 8.95, 18.3], [0.0, 0.0, 18.91], [-2.74, 8.34, 18.91], [2.17, 4.95, 19.53], [0.57, 2.17, 19.53], [-0.57, 10.51, 22.07], [-2.17, 7.73, 22.07], [-2.74, 5.56, 22.69], [0.0, 2.78, 22.68], [0.58, 0.62, 23.31], [2.17, 3.39, 23.31], [-2.17, 6.16, 25.87], [-0.52, 8.94, 25.86], [0.04, 11.11, 26.42], [-2.7, 8.34, 26.43], [2.2, 4.96, 26.93], [0.6, 2.17, 27.01], [-0.57, 4.93, 7.02], [3.31, 7.71, 7.02], [2.75, 5.54, 7.67], [-0.01, 8.32, 7.67], [0.58, 6.16, 8.25], [-3.32, 3.38, 8.25], [3.32, 6.17, 10.76], [-0.58, 3.39, 10.76], [0.0, 5.56, 11.37], [2.74, 8.34, 11.37], [-3.31, 4.95, 11.99], [0.57, 7.73, 11.99], [-0.57, 4.95, 14.52], [3.31, 7.73, 14.52], [2.74, 5.56, 15.14], [0.0, 8.34, 15.14], [0.57, 6.17, 15.76], [-3.31, 3.39, 15.76], [3.31, 6.17, 18.3], [-0.57, 3.39, 18.3], [0.0, 5.56, 18.91], [2.74, 8.34, 18.91], [-3.31, 4.95, 19.53], [0.57, 7.73, 19.53], [-0.57, 4.95, 22.07], [3.31, 7.73, 22.07], [2.74, 5.56, 22.69], [0.0, 8.34, 22.69], [0.57, 6.17, 23.31], [-3.31, 3.39, 23.31], [3.37, 6.23, 25.75], [-0.58, 3.43, 25.82], [0.03, 5.59, 26.43], [2.76, 8.36, 26.49], [-3.3, 4.96, 27.15], [0.59, 7.73, 27.16], [-1.97, 7.11, 53.47], [0.76, 9.89, 53.33], [-3.33, 5.75, 52.28], [-0.62, 8.48, 52.28], [-0.81, 5.96, 51.68], [2.35, 2.69, 51.67], [5.13, 5.42, 51.46], [1.89, 8.79, 51.48], [3.42, 4.31, 50.38], [0.76, 7.08, 50.37], [-1.87, 4.33, 50.38], [0.79, 1.55, 50.36], [-0.75, 2.76, 49.08], [2.29, 5.88, 49.08], [-0.45, 8.67, 49.04], [-3.48, 5.52, 49.04], [2.16, 2.89, 48.69], [-0.6, 5.74, 48.7], [0.78, 4.32, 47.54], [3.51, 7.1, 47.53], [-1.96, 7.1, 47.43], [0.77, 9.88, 47.43], [4.87, 5.74, 46.26], [2.15, 8.46, 46.26], [1.99, 5.51, 45.94], [-0.44, 3.13, 45.94], [-3.18, 5.9, 45.84], [-0.76, 8.3, 45.83], [3.55, 4.37, 44.58], [0.82, 7.06, 44.59], [-2.0, 4.27, 44.59], [0.73, 1.58, 44.59], [2.33, 2.78, 43.34], [-0.79, 5.87, 43.34], [1.95, 8.64, 43.24], [5.08, 5.56, 43.23], [-0.63, 2.93, 42.91], [2.17, 5.73, 42.91], [0.78, 4.32, 41.74], [-1.96, 7.1, 41.74], [3.52, 7.1, 41.64], [0.78, 9.88, 41.64], [-3.31, 5.73, 40.47], [-0.63, 8.48, 40.48], [-0.4, 5.56, 40.16], [1.94, 3.08, 40.15], [4.69, 5.87, 40.05], [2.33, 8.34, 40.05], [3.48, 4.27, 38.8], [0.73, 7.14, 38.8], [-1.93, 4.37, 38.8], [0.82, 1.5, 38.8], [-0.76, 2.75, 37.55], [2.31, 5.9, 37.55], [-0.44, 8.68, 37.45], [-3.49, 5.51, 37.45], [2.16, 2.9, 37.13], [-0.6, 5.74, 37.13], [0.78, 4.32, 35.96], [3.52, 7.09, 35.97], [-1.96, 7.1, 35.88], [0.78, 9.87, 35.91], [4.87, 5.71, 34.72], [2.15, 8.45, 34.72], [1.99, 5.53, 34.31], [-0.45, 3.11, 34.32], [-3.18, 5.88, 34.29], [-0.76, 8.31, 34.25], [3.59, 4.35, 33.01], [0.8, 7.13, 33.02], [-2.05, 4.3, 33.04], [0.74, 1.5, 33.04], [1.83, 3.25, 32.03], [-0.31, 5.39, 32.02], [2.43, 8.2, 31.78], [4.58, 6.04, 31.78], [-0.35, 2.77, 29.14], [2.27, 5.52, 29.23], [0.75, 4.32, 30.26], [3.5, 7.15, 30.03]], "largest_force_eV_per_A": 0.037}, "notes_on_the_results": {"warnings": ["Zn₃P₂'s bare levels, and so the dipole, are those of its partly filled plane, and may be far from a real surface's. So may the line-up, where the crystals hardly bond.", "In r²SCAN's narrower gaps the two crystals' bands overlap, so charge that passes between them may make the offsets too small.", "The joined cell has rearranged, moving an atom of Zn in Zn₃P₂ by 2.2 Å, and another search could end elsewhere.", "The crystals have begun to react or mix, and the values include that. These atoms have lost at least half of their shortest bonds to their own crystal, and are bonded to the other: 1 Zn of Zn₃P₂ (from P to S)."]}, "run_times": ["structure search with the learned potential PET-MAD and D3 (152 atoms): 395 s on 16 vCPUs (AMD EPYC).", "r²SCAN+rVV10 potentials and edges of a bulk crystal in our DFT code, 2 runs (12 to 40 atoms): 5 to 21 s each on 16 vCPUs (AMD EPYC).", "HSE06 band edges of a bulk crystal in our DFT code (12 atoms): 8 s on 16 vCPUs (AMD EPYC).", "HSE06 band edges of a bulk crystal in our DFT code (40 atoms): 12 s on 60 vCPUs (AMD EPYC).", "r²SCAN+rVV10 relaxation of a slab in our DFT code, 5 runs (72 to 152 atoms): 43 to 560 s each on 16 vCPUs (AMD EPYC, Intel Xeon).", "r²SCAN+rVV10 single point of a slab in our DFT code, 5 runs (72 to 152 atoms): 62 to 357 s each on 16 vCPUs (AMD EPYC, Intel Xeon)."]}